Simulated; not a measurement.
{"series": "Adsorption of NHx on hydroxylated wurtzite ZnO(10-10), with 3.0 terminal OH, 3.0 bridging OH and 3.0 H₂O per nm²", "what_changes": "the number of H", "about": "These values are gathered from the members' own records, and the series may have further members that aren't given here. A pair of members is compared in the methods that have both. The methods disagree on it if two put it in opposite orders, each by more than any stated margin, and it's otherwise too close to tell if one is within that margin. Signs are counted likewise. A percentage is null where the mean size is within the margin. Agreement between methods doesn't show that they're right.", "quantities": [{"quantity": "adsorption energy, in eV", "methods_and_checks": ["Plane-wave PAW DFT, with one adsorbate in a periodic slab's cell. A learned potential proposed the poses, r²SCAN+rVV10 relaxed the best, and the other functionals took its lowest structure, which they relaxed again on metals and left as it was elsewhere, so another form may be lower in them. Each value is for the lowest structure found in which the adsorbate stays whole, counted from the clean slab and the free adsorbate, and is negative for binding. A member that reacted in every start, or in effect in its lowest structure, is missing. Reactions weren't searched for and no barrier was calculated, so a member with no remark on a lower product may be only metastable too. Members can also differ in their cell, as each one's coverage shows, and unlike surfaces in their slab's thickness and in how fully they're ended."], "members": [{"member": "N", "note": "0.7 per nm²; N bonded to the surface's Zn at 1.95 Å, hydrogen-bonded, with 1 Zn–O bond of the slab opened, reaching below the outermost atoms; the search also met a lower product of a reaction, at -1.33 eV in r²SCAN+rVV10; that product may have a partly filled band, so its energy may depend more than usual on the coverage; its class is unchecked against measurements", "r²SCAN+rVV10": -0.96, "rev-vdW-DF2": -1.26, "RPBE-D3": -1.08, "HSE06-D3": -0.97, "ωB97M-V": -0.81}, {"member": "NH2", "note": "0.7 per nm²; N bonded to the surface's Zn at 2.25 Å; its class is unchecked against measurements", "r²SCAN+rVV10": -0.53, "rev-vdW-DF2": -0.55, "RPBE-D3": -0.51, "HSE06-D3": -0.24, "ωB97M-V": -0.22}, {"member": "NH3", "note": "0.7 per nm²; hydrogen-bonded; its class is unchecked against measurements", "r²SCAN+rVV10": -0.57, "rev-vdW-DF2": -0.52, "RPBE-D3": -0.48, "HSE06-D3": -0.56, "ωB97M-V": -0.46}], "agreement": {"margin": 0.05, "all methods": {"on_each_member's_sign": {"agree": 3, "disagree": 0}, "on_each_pair's_order": {"agree": 2, "disagree": 0, "too_close_to_tell": 1}}, "rev-vdW-DF2 against r²SCAN+rVV10": {"on_each_member's_sign": {"agree": 3, "disagree": 0}, "on_each_pair's_order": {"agree": 2, "disagree": 0, "too_close_to_tell": 1}, "mean_difference": -0.09, "mean_absolute_difference_as_percent_of_the_mean_size": 18.0, "mean_absolute_difference_in_changes_between_members_as_percent_of_their_mean_size": 81.4}, "RPBE-D3 against r²SCAN+rVV10": {"on_each_member's_sign": {"agree": 3, "disagree": 0}, "on_each_pair's_order": {"agree": 2, "disagree": 0, "too_close_to_tell": 1}, "mean_difference": -0.00333, "mean_absolute_difference_as_percent_of_the_mean_size": 11.2, "mean_absolute_difference_in_changes_between_members_as_percent_of_their_mean_size": 48.8}, "HSE06-D3 against r²SCAN+rVV10": {"on_each_member's_sign": {"agree": 3, "disagree": 0}, "on_each_pair's_order": {"agree": 2, "disagree": 0, "too_close_to_tell": 1}, "mean_difference": 0.0967, "mean_absolute_difference_as_percent_of_the_mean_size": 15.0, "mean_absolute_difference_in_changes_between_members_as_percent_of_their_mean_size": 69.8}, "ωB97M-V against r²SCAN+rVV10": {"on_each_member's_sign": {"agree": 3, "disagree": 0}, "on_each_pair's_order": {"agree": 2, "disagree": 0, "too_close_to_tell": 1}, "mean_difference": 0.19, "mean_absolute_difference_as_percent_of_the_mean_size": 27.7, "mean_absolute_difference_in_changes_between_members_as_percent_of_their_mean_size": 46.5}}}]}